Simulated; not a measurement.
{"material": "C2/m Al₂O₃(100) on I-42d CuBS₂(110)", "family": "junctions of semiconductors and insulators", "design": {"substrate": "CuBS2", "film": "Al2O3 C2/m", "fit": 1}, "method": "One abrupt interface between two stoichiometric slabs in vacuum, at 0 K, with the film strained to the substrate. Indices are on the axes of each space group's standard setting. Each crystal was relaxed beforehand in r²SCAN+rVV10 in VASP. The learned potential PET-MAD ranked its faces and endings, and with D3 chose the arrangement, and but for magnetic metals and some other magnets set the film's thinning and inner displacements and each slab's far face, which DFT holds as they are. r²SCAN+rVV10 in our DFT code (PAW, 480 eV, dipole correction) relaxed up to 6 Å on each side of the interface, and the same atoms of each slab alone, for up to three pairs of endings. The values are those of the pair with the highest work of separation less the cost of its two cuts, which is the potential's less what the bare slabs gain in DFT. Band edges are those of the unstrained bulk crystals in HSE06, plus any spin–orbit shift from r²SCAN in VASP, lined up by the atoms' potentials in each slab's middle, and followed to the interface along any field there.", "check_against_measurements": {"summary": "The valence offsets were compared with published measurements on 103 pairs, whatever face was measured, and the conduction offsets on 40, many of them derived from measured gaps. They were 0.91 and 0.93 eV off (root mean square). Half of the valence offsets were within 0.38 eV, but 19 missed by over 1 eV, and the worst by 3.9 eV. Sorted afterwards, those with a face that is said to be made neutral by a partly filled plane, or with a warning of a field, did no better than predicting no change, and those with a gap of over 6 eV were about 1.2 eV off. The work and the dipole are unchecked. About a fifth of the library was added after this comparison: most of its magnets, ordered alloys and semimetals, every crystal of over 24 atoms, and those with Pr, Nd or a noble gas.", "properties": {"valence offset": {"bar": "missed, with a mean error in a change of 0.92 eV, against a bar of 0.35 and 1.76 for predicting no change", "least_change_taken_as_resolved": "0.95 eV"}, "conduction offset": {"bar": "missed, with a mean error in a change of 0.70 eV, against a bar of 0.35 and 1.42 for predicting no change", "least_change_taken_as_resolved": "0.95 eV"}}}, "known_limit": "Our DFT code often warns that a k-mesh, which is shifted off Γ, lacks the crystal's symmetry. For 107 bulk crystals with that warning, the HSE06 gaps were within 0.1 eV of VASP's. Its effect on the slabs is untested.", "warnings": ["Nothing tests how far the two crystals would react in time, or whether this interface could be grown. Other faces, endings or oxygen contents can give very different values."], "substrate": {"formula": "CuBS2", "space_group": "I-42d", "lattice_lengths_A": [4.974, 4.974, 9.012], "face": "(110)", "cells_in_the_ending": 1, "outer_planes_before_relaxing": "CuBS, S at 0.4 Å, CuBS at 1.9 Å, S at 2.1 Å", "on_the_relaxed_bare_face": "each element's outermost atom lies at a depth of 0.0 Å for S, 0.8 Å for Cu and 1.0 Å for B", "hse06_gap_eV": 2.74, "r2scan_rvv10_gap_without_spin_orbit_coupling_eV": 1.91, "spin_orbit_coupling_included": true, "bare_ionisation_energy_eV": 6.03, "bare_electron_affinity_eV": 3.29}, "film": {"formula": "Al2O3", "space_group": "C2/m", "lattice_lengths_A": [11.754, 2.903, 5.61], "face": "(100)", "cells_in_the_ending": 1, "outer_planes_before_relaxing": "AlO₂, Al at 0.9 Å, O₂ at 2.0 Å", "on_the_relaxed_bare_face": "each element's outermost atom lies at a depth of 0.0 Å for O and 0.3 Å for Al", "note": "The lattice lengths are the unstrained crystal's, and the bare levels the strained film's.", "hse06_gap_eV": 6.64, "r2scan_rvv10_gap_without_spin_orbit_coupling_eV": 5.57, "spin_orbit_coupling_included": false, "bare_ionisation_energy_eV": 7.98, "bare_electron_affinity_eV": 1.34}, "fit": "4 cells of Al₂O₃(100) on 2 of CuBS₂(110), with [010] along [1-11], in 63.4 Å² and 248 atoms; the film is strained by −0.9% and −1.8% in the plane and +1.5% along its normal", "values": {"valence_offset_eV": -1.64, "conduction_offset_eV": 2.26, "work_of_separation_J_per_m2": 0.3, "shortest_distance_across_A": 2.87, "interface_dipole_eV": 0.31, "alignment": "straddling (type I), with the lower conduction edge in CuBS₂ and the higher valence edge in CuBS₂"}, "standard_errors": {}, "definitions": {"valence_offset_eV": "The film's valence edge less the substrate's.", "conduction_offset_eV": "The film's conduction edge less the substrate's.", "work_of_separation_J_per_m2": "The energy to part the interface into two relaxed slabs, with the film still strained.", "shortest_distance_across_A": "The shortest distance between an atom of the substrate and one of the film.", "interface_dipole_eV": "How far joining raises the film's levels against the substrate's, from where a common vacuum level puts them."}, "search": ["the learned potential PET-MAD, with D3's dispersion, relaxed 32 placings, and has a work of separation of 0.30 J/m² for this one", "CuBS₂ ends, before relaxing and in one cell of its face, in CuBS, S at 0.4 Å, CuBS at 1.9 Å, S at 2.1 Å", "Al₂O₃ ends, before relaxing and in one cell of its face, in AlO₂, Al at 0.9 Å, O₂ at 2.0 Å"], "other_endings": [], "bonding": "shortest distance across 2.87 Å (Al–S, the film's atom first); contacts within 1.17 times their covalent radii and 0.7 Å of both atoms' shortest: none", "structure": {"cell_A": [[5.716, 0.0, 0.0], [-2.775, 11.091, 0.0], [0.0, 0.0, 56.0]], "symbols": "S Cu B S S Cu B S S Cu B S S Cu B S S Cu B S S Cu B S S Cu B S S Cu B S S Cu B S S Cu B S S Cu B S S Cu B S S Cu B S S Cu B S S Cu B S S Cu B S S Cu B S S Cu B S S Cu B S S Cu B S S Cu B S S Cu B S O O Al Al O O Al Al O O O O Al Al O O Al Al O O O O Al Al O O Al Al O O O O Al Al O O Al Al O O O O Al Al O O Al Al O O O O Al Al O O Al Al O O O O Al Al O O Al Al O O O O Al Al O O Al Al O O O O Al Al O O Al Al O O O O Al Al O O Al Al O O O O Al Al O O Al Al O O O O Al Al O O Al Al O O O O Al Al O O Al Al O O O O Al Al O O Al Al O O O O Al Al O O Al Al O O O O Al Al O O Al Al O O", "substrate_atoms": 88, "positions_from_the_learned_potential_A": [[1.77, 0.6, 6.76], [2.41, 2.56, 7.55], [-2.36, 11.0, 7.69], [4.42, 3.59, 7.39], [4.9, 0.78, 8.79], [2.65, 0.03, 8.79], [-0.67, 2.72, 8.98], [1.16, 3.33, 9.21], [4.03, 3.3, 10.56], [2.94, 11.07, 10.76], [2.17, 2.78, 10.76], [2.09, 0.84, 10.91], [1.39, 3.61, 12.32], [-0.69, 2.77, 12.5], [2.86, -0.0, 12.5], [4.71, 0.55, 12.69], [1.86, 0.55, 14.08], [2.16, 2.77, 14.26], [0.0, 0.0, 14.26], [4.25, 3.61, 14.45], [4.94, 0.84, 15.84], [2.86, 0.0, 16.02], [-0.69, 2.77, 16.02], [1.16, 3.32, 16.21], [4.02, 3.32, 17.6], [0.0, 0.0, 17.78], [2.16, 2.77, 17.78], [2.08, 0.84, 17.97], [1.39, 3.61, 19.35], [-0.69, 2.77, 19.54], [2.86, -0.0, 19.54], [4.71, 0.55, 19.73], [1.85, 0.54, 21.13], [2.19, 2.77, 21.28], [2.93, 11.08, 21.29], [4.27, 3.61, 21.49], [4.93, 0.84, 22.84], [1.41, 5.7, 23.17], [-0.65, 2.76, 23.07], [1.2, 3.38, 23.26], [4.08, 3.14, 24.68], [-2.57, 10.89, 24.53], [2.34, 2.41, 24.36], [1.97, 0.9, 25.24], [0.38, 6.14, 6.76], [1.02, 8.1, 7.55], [-0.97, 5.46, 7.69], [3.03, 9.14, 7.39], [3.51, 6.33, 8.79], [1.27, 5.57, 8.79], [-2.05, 8.27, 8.98], [-0.23, 8.87, 9.21], [2.64, 8.84, 10.56], [4.33, 5.52, 10.76], [0.78, 8.32, 10.76], [0.7, 6.39, 10.91], [0.0, 9.16, 12.32], [-2.08, 8.32, 12.5], [1.47, 5.55, 12.5], [3.33, 6.09, 12.69], [0.47, 6.09, 14.08], [0.78, 8.32, 14.26], [-1.39, 5.55, 14.26], [2.86, 9.16, 14.45], [3.56, 6.39, 15.84], [1.47, 5.55, 16.02], [-2.08, 8.32, 16.02], [-0.23, 8.86, 16.21], [2.63, 8.86, 17.6], [-1.39, 5.55, 17.78], [0.78, 8.32, 17.78], [0.7, 6.39, 17.97], [0.0, 9.16, 19.35], [-2.08, 8.32, 19.54], [1.47, 5.55, 19.54], [3.33, 6.09, 19.73], [0.47, 6.09, 21.12], [0.79, 8.32, 21.29], [4.32, 5.54, 21.29], [2.87, 9.15, 21.49], [3.56, 6.38, 22.85], [2.79, 0.18, 23.25], [-2.04, 8.31, 23.07], [-0.2, 8.94, 23.26], [2.68, 8.7, 24.67], [-1.16, 5.33, 24.54], [0.95, 7.96, 24.33], [0.65, 6.42, 25.18], [2.22, 0.63, 49.24], [2.25, 3.75, 49.21], [0.82, 4.97, 48.98], [2.23, 2.18, 48.37], [0.8, 2.17, 47.33], [0.82, 5.0, 47.15], [2.25, 4.96, 46.17], [0.8, 2.26, 45.44], [2.24, 3.43, 45.35], [2.23, 0.92, 45.24], [0.8, 2.1, 43.48], [0.87, 10.67, 43.34], [2.22, 0.75, 43.31], [0.82, 3.59, 42.5], [2.25, 3.54, 41.5], [2.22, 0.88, 41.44], [0.79, 0.83, 40.43], [2.24, 3.67, 39.63], [0.82, 4.85, 39.6], [3.67, 2.32, 39.45], [2.24, 3.51, 37.69], [2.23, 0.98, 37.55], [0.8, 2.16, 37.52], [2.26, 5.0, 36.71], [0.83, 4.95, 35.71], [0.8, 2.29, 35.65], [2.23, 2.24, 34.65], [-1.99, 10.63, 33.84], [2.22, 0.71, 33.81], [2.25, 3.73, 33.66], [0.82, 4.91, 31.91], [3.67, 2.4, 31.79], [2.25, 3.57, 31.71], [0.81, 0.87, 30.97], [2.23, 0.83, 29.96], [2.25, 3.67, 29.82], [3.68, 3.65, 28.78], [2.23, 0.86, 28.11], [3.67, 2.09, 27.93], [0.89, 10.73, 27.91], [2.26, 6.18, 49.24], [2.29, 9.29, 49.21], [0.87, 10.51, 48.98], [2.27, 7.73, 48.37], [0.85, 7.71, 47.33], [0.86, 10.54, 47.15], [2.29, 10.5, 46.17], [0.85, 7.8, 45.44], [2.28, 8.97, 45.35], [2.27, 6.47, 45.24], [0.84, 7.64, 43.48], [3.69, 5.12, 43.34], [2.26, 6.29, 43.31], [0.86, 9.13, 42.5], [2.29, 9.08, 41.5], [2.26, 6.43, 41.44], [0.83, 6.38, 40.43], [2.29, 9.22, 39.63], [0.86, 10.39, 39.6], [3.71, 7.87, 39.45], [2.28, 9.05, 37.69], [2.27, 6.53, 37.55], [0.85, 7.7, 37.52], [2.3, 10.54, 36.71], [0.87, 10.49, 35.71], [0.84, 7.84, 35.65], [2.27, 7.79, 34.65], [0.83, 5.08, 33.84], [2.26, 6.26, 33.81], [2.29, 9.28, 33.66], [0.86, 10.46, 31.91], [3.71, 7.95, 31.79], [2.28, 9.12, 31.71], [0.84, 6.42, 30.98], [2.27, 6.38, 29.99], [2.29, 9.21, 29.83], [-2.0, 9.19, 28.79], [2.26, 6.41, 28.17], [3.7, 7.63, 27.93], [3.69, 5.19, 27.89], [5.08, 0.63, 49.24], [-0.61, 3.75, 49.21], [3.68, 4.97, 48.98], [5.09, 2.18, 48.37], [3.66, 2.17, 47.33], [3.68, 5.0, 47.15], [-0.61, 4.96, 46.17], [3.66, 2.26, 45.44], [-0.62, 3.43, 45.35], [5.08, 0.92, 45.24], [3.66, 2.1, 43.48], [-1.99, 10.67, 43.34], [5.08, 0.75, 43.31], [3.68, 3.59, 42.5], [-0.61, 3.54, 41.5], [5.08, 0.88, 41.44], [3.65, 0.83, 40.43], [-0.61, 3.67, 39.63], [3.68, 4.85, 39.6], [0.81, 2.32, 39.45], [-0.62, 3.51, 37.69], [5.09, 0.98, 37.55], [3.66, 2.16, 37.52], [-0.6, 5.0, 36.71], [3.69, 4.95, 35.71], [3.66, 2.29, 35.65], [5.09, 2.24, 34.65], [0.87, 10.63, 33.84], [5.08, 0.71, 33.81], [-0.61, 3.73, 33.66], [3.68, 4.91, 31.91], [0.81, 2.4, 31.78], [-0.62, 3.57, 31.71], [3.65, 0.87, 30.97], [5.08, 0.83, 29.99], [-0.62, 3.66, 29.82], [0.81, 3.64, 28.81], [5.08, 0.86, 28.17], [0.79, 2.09, 27.94], [-1.99, 10.73, 27.9], [-0.6, 6.18, 49.24], [-0.57, 9.29, 49.21], [-1.99, 10.51, 48.98], [-0.58, 7.73, 48.37], [3.7, 7.71, 47.33], [-2.0, 10.54, 47.15], [-0.57, 10.5, 46.17], [3.7, 7.8, 45.44], [-0.58, 8.97, 45.35], [-0.59, 6.47, 45.24], [3.7, 7.64, 43.48], [0.83, 5.12, 43.34], [-0.59, 6.29, 43.31], [-2.0, 9.13, 42.5], [-0.57, 9.08, 41.5], [-0.6, 6.43, 41.44], [3.69, 6.38, 40.43], [-0.57, 9.22, 39.63], [-2.0, 10.39, 39.6], [0.85, 7.87, 39.45], [-0.58, 9.05, 37.69], [-0.59, 6.53, 37.55], [3.7, 7.7, 37.52], [-0.56, 10.54, 36.71], [-1.99, 10.49, 35.71], [3.7, 7.84, 35.65], [-0.59, 7.79, 34.65], [3.68, 5.08, 33.84], [-0.6, 6.26, 33.81], [-0.57, 9.28, 33.66], [-1.99, 10.46, 31.91], [0.85, 7.95, 31.79], [-0.57, 9.12, 31.71], [3.7, 6.42, 30.99], [-0.6, 6.38, 29.99], [-0.58, 9.21, 29.82], [0.86, 9.2, 28.81], [-0.59, 6.41, 28.17], [0.84, 7.64, 27.97], [0.83, 5.19, 27.94]], "relaxed_positions_A": [[1.77, 0.6, 6.76], [2.41, 2.56, 7.55], [-2.36, 11.0, 7.69], [4.42, 3.59, 7.39], [4.9, 0.78, 8.79], [2.65, 0.03, 8.79], [-0.67, 2.72, 8.98], [1.16, 3.33, 9.21], [4.03, 3.3, 10.56], [2.94, 11.07, 10.76], [2.17, 2.78, 10.76], [2.09, 0.84, 10.91], [1.39, 3.61, 12.32], [-0.69, 2.77, 12.5], [2.86, 0.0, 12.5], [4.71, 0.55, 12.69], [1.86, 0.55, 14.08], [2.16, 2.77, 14.26], [0.0, 0.0, 14.26], [4.25, 3.61, 14.45], [4.94, 0.84, 15.84], [2.86, 0.0, 16.02], [-0.69, 2.77, 16.02], [1.16, 3.32, 16.21], [4.02, 3.32, 17.6], [0.0, 0.0, 17.78], [2.16, 2.77, 17.78], [2.08, 0.84, 17.97], [1.39, 3.61, 19.35], [-0.69, 2.77, 19.54], [2.86, 0.0, 19.54], [4.71, 0.55, 19.73], [1.86, 0.54, 21.14], [2.19, 2.77, 21.28], [2.93, 11.07, 21.29], [4.27, 3.6, 21.48], [4.93, 0.83, 22.84], [1.41, 5.7, 23.21], [-0.64, 2.76, 23.06], [1.2, 3.37, 23.24], [4.08, 3.14, 24.67], [-2.58, 10.89, 24.55], [2.35, 2.39, 24.34], [1.96, 0.91, 25.27], [0.38, 6.14, 6.76], [1.02, 8.1, 7.55], [-0.97, 5.46, 7.69], [3.03, 9.14, 7.39], [3.51, 6.33, 8.79], [1.27, 5.57, 8.79], [-2.05, 8.27, 8.98], [-0.23, 8.87, 9.21], [2.64, 8.84, 10.56], [4.33, 5.52, 10.76], [0.78, 8.32, 10.76], [0.7, 6.39, 10.91], [0.0, 9.16, 12.32], [-2.08, 8.32, 12.5], [1.47, 5.55, 12.5], [3.33, 6.09, 12.69], [0.47, 6.09, 14.08], [0.78, 8.32, 14.26], [-1.39, 5.55, 14.26], [2.86, 9.16, 14.45], [3.56, 6.39, 15.84], [1.47, 5.55, 16.02], [-2.08, 8.32, 16.02], [-0.23, 8.86, 16.21], [2.63, 8.86, 17.6], [-1.39, 5.55, 17.78], [0.78, 8.32, 17.78], [0.7, 6.39, 17.97], [0.0, 9.16, 19.35], [-2.08, 8.32, 19.54], [1.47, 5.55, 19.54], [3.33, 6.09, 19.73], [0.47, 6.09, 21.13], [0.79, 8.32, 21.29], [4.33, 5.53, 21.29], [2.87, 9.15, 21.48], [3.56, 6.37, 22.85], [2.78, 0.17, 23.3], [-2.03, 8.31, 23.05], [-0.2, 8.94, 23.25], [2.68, 8.69, 24.65], [-1.17, 5.34, 24.57], [0.96, 7.93, 24.31], [0.66, 6.42, 25.21], [2.22, 0.63, 49.26], [2.25, 3.75, 49.23], [0.82, 4.97, 48.99], [2.23, 2.19, 48.38], [0.8, 2.17, 47.35], [0.82, 5.0, 47.17], [2.25, 4.96, 46.18], [0.8, 2.26, 45.46], [2.24, 3.43, 45.37], [2.23, 0.92, 45.25], [0.8, 2.1, 43.5], [0.87, 10.67, 43.35], [2.22, 0.75, 43.32], [0.82, 3.59, 42.52], [2.25, 3.54, 41.52], [2.22, 0.89, 41.45], [0.79, 0.84, 40.45], [2.24, 3.67, 39.65], [0.82, 4.85, 39.62], [3.66, 2.32, 39.47], [2.24, 3.51, 37.71], [2.23, 0.98, 37.56], [0.8, 2.16, 37.53], [2.26, 5.0, 36.73], [0.83, 4.95, 35.73], [0.8, 2.29, 35.67], [2.23, 2.24, 34.66], [-1.99, 10.63, 33.86], [2.22, 0.71, 33.83], [2.25, 3.73, 33.68], [0.82, 4.91, 31.92], [3.67, 2.4, 31.79], [2.24, 3.57, 31.72], [0.8, 0.87, 30.97], [2.23, 0.83, 29.97], [2.25, 3.67, 29.83], [3.67, 3.65, 28.79], [2.23, 0.86, 28.12], [3.67, 2.09, 27.95], [0.89, 10.73, 27.92], [2.26, 6.18, 49.26], [2.29, 9.29, 49.23], [0.87, 10.51, 48.99], [2.27, 7.73, 48.38], [0.84, 7.71, 47.35], [0.86, 10.54, 47.17], [2.29, 10.51, 46.18], [0.85, 7.81, 45.46], [2.28, 8.97, 45.37], [2.27, 6.47, 45.25], [0.84, 7.64, 43.5], [3.69, 5.12, 43.35], [2.26, 6.3, 43.32], [0.86, 9.13, 42.52], [2.29, 9.09, 41.52], [2.26, 6.43, 41.45], [0.83, 6.38, 40.45], [2.29, 9.22, 39.65], [0.86, 10.4, 39.62], [3.71, 7.87, 39.47], [2.28, 9.05, 37.71], [2.27, 6.53, 37.56], [0.84, 7.7, 37.53], [2.3, 10.54, 36.73], [0.87, 10.49, 35.73], [0.84, 7.84, 35.67], [2.27, 7.79, 34.66], [0.83, 5.08, 33.86], [2.26, 6.26, 33.83], [2.29, 9.28, 33.68], [0.86, 10.45, 31.91], [3.71, 7.95, 31.8], [2.29, 9.12, 31.72], [0.84, 6.41, 30.98], [2.27, 6.38, 29.99], [2.29, 9.21, 29.84], [-2.0, 9.19, 28.8], [2.26, 6.41, 28.17], [3.7, 7.63, 27.95], [3.69, 5.19, 27.89], [5.08, 0.63, 49.26], [-0.61, 3.75, 49.23], [3.68, 4.97, 48.99], [5.09, 2.19, 48.38], [3.66, 2.17, 47.35], [3.68, 5.0, 47.17], [-0.61, 4.96, 46.18], [3.66, 2.26, 45.46], [-0.62, 3.43, 45.37], [5.08, 0.92, 45.25], [3.66, 2.1, 43.5], [-1.99, 10.67, 43.35], [5.08, 0.75, 43.32], [3.67, 3.59, 42.52], [-0.61, 3.54, 41.52], [5.08, 0.89, 41.45], [3.65, 0.84, 40.45], [-0.61, 3.67, 39.65], [3.68, 4.85, 39.62], [0.81, 2.32, 39.47], [-0.62, 3.51, 37.71], [5.09, 0.98, 37.56], [3.66, 2.16, 37.53], [-0.6, 5.0, 36.73], [3.69, 4.95, 35.73], [3.66, 2.29, 35.67], [5.09, 2.24, 34.66], [0.87, 10.63, 33.86], [5.07, 0.71, 33.83], [-0.61, 3.73, 33.68], [3.68, 4.91, 31.92], [0.81, 2.4, 31.78], [-0.62, 3.57, 31.72], [3.65, 0.87, 30.97], [5.09, 0.83, 29.99], [-0.62, 3.67, 29.83], [0.81, 3.64, 28.81], [5.08, 0.87, 28.18], [0.79, 2.09, 27.96], [-1.99, 10.73, 27.91], [-0.6, 6.18, 49.26], [-0.57, 9.29, 49.23], [-1.99, 10.51, 48.99], [-0.58, 7.73, 48.38], [3.7, 7.71, 47.35], [-2.0, 10.54, 47.17], [-0.57, 10.51, 46.18], [3.7, 7.81, 45.46], [-0.58, 8.97, 45.37], [-0.59, 6.47, 45.25], [3.7, 7.64, 43.5], [0.83, 5.12, 43.35], [-0.6, 6.3, 43.32], [-2.0, 9.13, 42.52], [-0.57, 9.09, 41.52], [-0.6, 6.43, 41.45], [3.69, 6.38, 40.45], [-0.57, 9.22, 39.65], [-2.0, 10.4, 39.62], [0.85, 7.87, 39.47], [-0.58, 9.05, 37.71], [-0.59, 6.53, 37.56], [3.7, 7.7, 37.53], [-0.56, 10.54, 36.73], [-1.99, 10.49, 35.73], [3.7, 7.84, 35.67], [-0.59, 7.79, 34.66], [3.68, 5.08, 33.86], [-0.6, 6.26, 33.83], [-0.57, 9.28, 33.68], [-1.99, 10.46, 31.92], [0.85, 7.95, 31.79], [-0.57, 9.12, 31.72], [3.7, 6.42, 30.99], [-0.6, 6.38, 30.0], [-0.58, 9.21, 29.83], [0.86, 9.2, 28.81], [-0.59, 6.41, 28.18], [0.84, 7.64, 27.98], [0.83, 5.19, 27.95]], "largest_force_eV_per_A": 0.032}, "run_times": ["structure search with the learned potential PET-MAD and D3 (248 atoms): 556 s on 16 vCPUs (AMD EPYC).", "r²SCAN+rVV10 potentials and edges of a bulk crystal in our DFT code, 2 runs (8 to 10 atoms): 5 s each on 16 vCPUs (AMD EPYC, Intel Xeon).", "HSE06 band edges of a bulk crystal in our DFT code, 2 runs (8 to 10 atoms): 9 to 27 s each on 16 vCPUs (AMD EPYC, Intel Xeon).", "r²SCAN+rVV10 relaxation of a slab in our DFT code, 3 runs (88 to 248 atoms): 60 to 426 s each on 16 vCPUs (AMD EPYC).", "r²SCAN+rVV10 single point of a slab in our DFT code, 3 runs (88 to 248 atoms): 33 to 276 s each on 16 vCPUs (AMD EPYC)."]}